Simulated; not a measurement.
{"formula": "KAcNb6Cl18", "space_group": "R3", "property": "Bader charges", "method": {"name": "r²SCAN+rVV10, with Bader's analysis of the density", "program": "our DFT code", "known_error": "In our tests on over 100 crystals, our DFT code's and VASP's mean charges of an element differed by 0.01 e in the median, and by about 0.3 e at most, in perchlorates, where our DFT code's match a calculation with all the electrons."}, "notes": ["Sites are numbered by element in the order of the structure's list, and are given only where an element's atoms differ by 0.05 e or more.", "A Bader charge is not an oxidation state: in a salt it's usually smaller, and in an alloy it also counts how the atoms share the space.", "Our own script averages the atoms' charges, and gives any maximum of the density on a bond between two like atoms of a non-metal or metalloid to those atoms.", "The values leave out spin–orbit coupling.", "The remaining notes are on the crystal's structure and ground state.", "The gap of a halide in r²SCAN+rVV10 is typically 25 to 35% too narrow, by our tests."], "values": {"mean_charges_e": {"K": 0.9, "Ac": 2.28, "Nb": 1.39, "Cl": -0.64}, "charges_of_unlike_sites_e": {"Cl1": -0.61, "Cl2": -0.7, "Cl3": -0.58, "Cl4": -0.73, "Cl5": -0.61, "Cl6": -0.61}, "mean_basin_volumes_Å3": {"K": 22.6, "Ac": 24.5, "Nb": 13.7, "Cl": 28.1}}, "structure": {"cell": {"a": 9.34, "c": 25.932}, "sites": [["K", "3a", 0, 0, -0.0019], ["Ac", "3a", 0, 0, 0.275], ["Nb", "9b", 0.0291, 0.1927, 0.8224], ["Nb", "9b", 0.171, 0.6971, 0.3978], ["Cl", "9b", 0.0357, 0.2272, 0.6681], ["Cl", "9b", 0.0443, 0.2737, 0.2136], ["Cl", "9b", 0.0714, 0.247, 0.4434], ["Cl", "9b", 0.106, 0.7152, 0.0063], ["Cl", "9b", 0.1416, 0.7015, 0.5522], ["Cl", "9b", 0.1577, 0.7371, 0.7765]], "relaxed_in": "r²SCAN+rVV10", "starting_structure": "a guess, made by putting other elements into another crystal's structure, and relaxing or resizing it with learned potentials"}, "ground_state": {"method": "r²SCAN+rVV10", "program": "our DFT code", "energy_above_hull_meV_per_atom": 6, "magnetic_order": "none"}, "notes_on_the_results": {"notes": ["The basins leave out 3% of the cell, where the density is under 0.001 electrons per bohr³."]}, "run_times": {"this_property": ["Our DFT code, r²SCAN+rVV10 single point with Bader charges (26 atoms, 4×4×4 k-mesh): 1.8 min on 16 vCPUs (Intel Xeon)."]}}